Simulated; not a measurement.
{"property": "nucleation of a metal on a surface: a small cluster, flat against heaped", "metal": "Ag", "atoms": 5, "substrate": "Ta(110)", "series": ["Ag clusters on Ta(110), by the number of atoms", "Clusters of 5 atoms on Ta(110), by the metal", "Clusters of 5 Ag atoms, by the substrate"], "slab": "The slab was cut from the bulk crystal, and its lowest 48 atoms are held. Its cell has 96 atoms.", "method": "Plane-wave PAW DFT, with a dipole correction, a 3×3 k-mesh and 0.15 eV of Gaussian smearing, from which the energies are extrapolated to none. r²SCAN+rVV10 (cutoff 450 eV) chose the structures. RPBE (420 eV) and PBEsol (420 eV) relaxed those again wherever they give a value, with no wider search. Each of these has its own lattice constant. In the DFT code each final energy had a search for lower electronic states with collinear spins, which doesn't try every magnetic order. There is no spin–orbit, zero-point or thermal term, and no vibrations were calculated. The free atom is in each method's lowest state, which needn't be the real atom's.", "search": "The learned potentials PET-MAD-S v1.6.0 and PET-OMat-S v1.0.0 (with D3) relaxed 200 random, grown and altered starts, and any that split or came within 4.3 Å of its periodic image was dropped. r²SCAN+rVV10 at 450 eV on a 2×2 k-mesh shifted off Γ began to relax 18 of their low structures, and went on with 8, of which 3 had the full settings. A potential also chose some of the relaxations' steps, but every structure here ends on DFT's own forces (at most 0.06 eV/Å, or 0.08 in the other relaxed methods).", "definitions": "A cluster is heaped if an atom sits on top of others, or stands over 1.2 Å above one and clearly further from the slab, so an upright one counts. Any other is called flat, and can be tilted, puckered or even three-dimensional. Either may be a saddle. One under which a bond of the slab has parted counts apart, as reacted. Reactions, alloying and defects weren't searched for. But for their difference, the energies are of the lower of flat and heaped, and a positive binding is a gain.", "known_errors": "This method missed our own marks against measurements. In r²SCAN+rVV10, dimers' binding on metals had a median error of 47% (0.09 eV; always guessing the measured median gives 34%), too strong in 6 of 14, with the right sign in 10 of 11 changes over 0.1 eV. Lone atoms' binding, nearly all on metals, had a median error of 26% (0.53 eV; always guessing the measured median gives 15%), too strong in 21 of 26, with the right sign in 48 of 62 changes over 0.1 eV. Whether the flat cluster of six is the lower gave the observed wetting in 50 of 59 pairs, and wrongly said 'wets' in 9 and 'does not wet' in 0, while guessing that metals alone are wetted gets 50. No nitride, silica or passivated face was among these. A search of twice the effort from another seed, on 25 random pairs of this sort, ended over 0.1 eV lower for 8 of 129 structures and as much higher for 1 (by at most 1.2 eV, or 11% of that one's binding against free atoms). It found 6 forms that the first hadn't, and missed 3. With a denser mesh (and a metal one layer thicker) or a wider sheet, the binding per atom of 12 clusters of four against free atoms moved by at most 0.09 eV (2%). Heaped less flat moved by at most 0.11 eV (10% of its mean size), but for one case whose new search missed the lowest heap, by 2.0 eV.", "energies_eV": {"heaped less flat, for the whole cluster (positive if flat is lower)": {"r²SCAN+rVV10": 1.2, "RPBE": 1.12, "PBEsol": 1.1}, "binding per atom, against lone adatoms": {"r²SCAN+rVV10": 0.03, "RPBE": -0.04, "PBEsol": 0.05}, "binding of the last atom, against a lone adatom": {"r²SCAN+rVV10": 0.04, "RPBE": -0.05, "PBEsol": 0.08}, "energy per atom over the bulk metal": {"r²SCAN+rVV10": -0.31, "RPBE": -0.54, "PBEsol": -0.32}, "binding per atom, against free atoms": {"r²SCAN+rVV10": 3.49, "RPBE": 2.55, "PBEsol": 3.4}, "binding against two clusters, of 3 and 2 atoms": {"r²SCAN+rVV10": 0.08, "RPBE": -0.03, "PBEsol": 0.12}}, "agreement_on_the_sign": {"heaped less flat, for the whole cluster (positive if flat is lower)": "all 3 methods agree", "binding per atom, against lone adatoms": "too close to tell, as a value is within 0.04 eV of zero"}, "structures_in_r²SCAN+rVV10": {"surface_cell_ang": [[11.41, -8.07], [7.61, 10.76]], "flat": {"shape": "a line", "raised_atoms": 0, "distances_between_neighbours_ang": [2.87, 2.87, 2.9, 2.9], "each_atom's_nearest_in_the_slab_ang": ["Ta 2.76, Ta 2.76, Ta 3.09, Ta 3.13", "Ta 2.77, Ta 2.78, Ta 3.13, Ta 3.13", "Ta 2.78, Ta 2.78, Ta 3.13, Ta 3.13", "Ta 2.77, Ta 2.78, Ta 3.13, Ta 3.13", "Ta 2.76, Ta 2.76, Ta 3.09, Ta 3.13"], "heights_over_the_clean_slab's_highest_atom_but_H_ang": [2.16, 2.2, 2.2, 2.2, 2.16], "largest_move_of_a_slab_atom_but_H_ang": 0.15, "bader_charge_e": -2.01, "atoms'_Hirshfeld_moments_muB": [0.0, 0.0, 0.0, 0.0, 0.0], "moment_of_the_cell_muB": 0.0, "work_function_eV": 4.26, "binding_within_the_cluster_lifted_off_and_frozen_eV": 4.62, "binding_of_that_frozen_cluster_to_the_slab_eV": 12.81, "distance_to_its_periodic_image_ang": 7.9, "atoms_from_its_middle_ang": ["Ag -1.92 5.45 -0.02", "Ag -0.98 2.70 0.02", "Ag 0.00 0.00 0.01", "Ag 0.98 -2.70 0.02", "Ag 1.92 -5.45 -0.02"], "nearest_slab_atoms_ang": ["Ta -0.91 6.83 -2.19", "Ta 0.91 -6.83 -2.19", "Ta 2.89 -3.94 -2.13", "Ta -2.89 3.94 -2.13", "Ta 1.92 -1.22 -2.13", "Ta -1.92 1.22 -2.13", "Ta 0.96 1.49 -2.13", "Ta -0.96 -1.49 -2.13", "Ta 0.01 4.17 -2.14", "Ta -0.01 -4.17 -2.14", "Ta 3.78 -6.70 -2.14", "Ta -3.78 6.70 -2.14"]}, "heaped": {"shape": "three-dimensional", "raised_atoms": 1, "distances_between_neighbours_ang": [2.71, 2.71, 2.9, 2.9, 2.9, 2.9, 2.94, 2.94], "each_atom's_nearest_in_the_slab_ang": ["Ta 2.73, Ta 2.81", "Ta 2.82, Ta 2.82, Ta 3.13, Ta 3.21", "Ta 2.82, Ta 2.82, Ta 3.13, Ta 3.21", "Ta 2.73, Ta 2.81", "Ta 4.10"], "heights_over_the_clean_slab's_highest_atom_but_H_ang": [2.2, 2.27, 2.27, 2.2, 4.18], "largest_move_of_a_slab_atom_but_H_ang": 0.12, "bader_charge_e": -1.54, "atoms'_Hirshfeld_moments_muB": [0.0, 0.0, 0.0, 0.0, 0.0], "moment_of_the_cell_muB": 0.0, "work_function_eV": 4.49, "binding_within_the_cluster_lifted_off_and_frozen_eV": 6.14, "binding_of_that_frozen_cluster_to_the_slab_eV": 10.09, "distance_to_its_periodic_image_ang": 9.5, "atoms_from_its_middle_ang": ["Ag -1.07 -1.51 -0.42", "Ag -1.83 1.29 -0.35", "Ag 1.83 -1.29 -0.35", "Ag 1.07 1.51 -0.42", "Ag 0.00 0.00 1.55"], "nearest_slab_atoms_ang": ["Ta 1.96 2.78 -2.67", "Ta -1.97 -2.78 -2.67", "Ta 0.00 0.00 -2.54", "Ta 2.88 0.07 -2.58", "Ta 0.89 -2.74 -2.58", "Ta -2.89 -0.07 -2.58", "Ta -0.90 2.75 -2.58", "Ta 3.74 -2.64 -2.54", "Ta -3.74 2.65 -2.54"]}}, "lone_adatom": {"binding_against_the_free_atom_eV": {"r²SCAN+rVV10": 3.46, "RPBE": 2.59, "PBEsol": 3.35}, "in_r²SCAN+rVV10": {"each_atom's_nearest_in_the_slab_ang": ["Ta 2.75, Ta 2.75, Ta 3.11, Ta 3.11"], "heights_over_the_clean_slab's_highest_atom_but_H_ang": [2.14], "largest_move_of_a_slab_atom_but_H_ang": 0.09, "bader_charge_e": -0.41, "atoms'_Hirshfeld_moments_muB": [0.0], "moment_of_the_cell_muB": 0.0, "work_function_eV": 4.77}}, "free_atom's_unpaired_electrons": {"r²SCAN+rVV10": 1.0, "RPBE": 1.0, "PBEsol": 1.0}, "bulk_metal_cohesive_energy_eV": {"r²SCAN+rVV10": 3.17, "RPBE": 2.02, "PBEsol": 3.09}, "clean_slab_in_r²SCAN+rVV10": {"work_function_eV": 4.99}, "other_runs": "Those of the lone adatom, the clean slab and the other references are in this pair's record of two atoms, and each smaller cluster's in its own.", "run_times": ["search for a cluster's structures on the learned potential PET-MAD-S v1.6.0 (101 atoms): 301 s on 8 vCPUs (AMD EPYC).", "search for a cluster's structures on the learned potential PET-OMat-S v1.0.0 (101 atoms): 211 s on 8 vCPUs (AMD EPYC).", "r²SCAN+rVV10 points of a first look at a cluster (first steps chosen on PET-MAD-S v1.6.0, corrected to them), in the DFT code, 10 runs (101 atoms): 365 to 763 s each on 8 vCPUs (AMD EPYC, Intel Xeon).", "r²SCAN+rVV10 points of a first look at a cluster (first steps chosen on PET-OMat-S v1.0.0, corrected to them), in the DFT code, 8 runs (101 atoms): 345 to 888 s each on 8 vCPUs (AMD EPYC, Intel Xeon).", "r²SCAN+rVV10 points that relax a cluster (first steps chosen on PET-MAD-S v1.6.0, corrected to them), in the DFT code (101 atoms): 695 s on 8 vCPUs (AMD EPYC).", "r²SCAN+rVV10 points that relax a cluster, with the search for lower states (first steps chosen on PET-MAD-S v1.6.0, corrected to them), in the DFT code, 3 runs (101 atoms): 1,032 to 1,472 s each on 32 vCPUs (AMD EPYC, Intel Xeon).", "RPBE points that relax a cluster, with the search for lower states (first steps chosen on PET-MAD-S v1.6.0, corrected to them), in the DFT code, 2 runs (101 atoms): 425 to 713 s each on 32 vCPUs (AMD EPYC, Intel Xeon).", "PBEsol points that relax a cluster, with the search for lower states (first steps chosen on PET-MAD-S v1.6.0, corrected to them), in the DFT code, 2 runs (101 atoms): 318 to 890 s each on 32 vCPUs (AMD EPYC, Intel Xeon).", "r²SCAN+rVV10 single points of a cluster lifted off its slab, with the search for lower states, in the DFT code, 2 runs (5 atoms): 44 to 66 s each on 8 vCPUs (AMD EPYC)."]}